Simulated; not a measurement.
{"formula": "Hf4C2Te", "space_group": "R-3m", "property": "plasma frequency and Fermi velocity", "method": {"name": "r²SCAN", "program": "The DFT code and BoltzTraP2 26.3.1", "known_error": "In our tests on 28 metals, its plasma frequencies missed the measured ones by 13% in the median and were mostly too high, most of all in the magnets Fe and FeSn, at 1.7 and 2.6 times the measured."}, "notes": ["BoltzTraP2 interpolated the bands from 198 irreducible k-points. The sums over the Fermi surface are at 300 K, without spin–orbit coupling. The plasma frequency is Drude's, unscreened. All electrons are taken to have one mean free path λ, which isn't calculated. Correlations that make electrons heavier are left out."], "values": {"plasma_frequency_eV": 3.11, "rms_fermi_velocity_1e5_m_per_s": 3.62, "resistivity_times_mean_free_path_1e-16_ohm_m2": 20.5, "lowest_plasma_frequency_eV": 1.98, "highest_plasma_frequency_eV": 3.54, "resistivity_times_mean_free_path_along_best_axis_1e-16_ohm_m2": 17.1, "resistivity_times_mean_free_path_along_worst_axis_1e-16_ohm_m2": 33.9}, "structure": {"cell": {"a": 3.417, "c": 35.68}, "sites": [["Hf", "6c", 0, 0, 0.1291], ["Hf", "6c", 0, 0, 0.2713], ["C", "6c", 0, 0, 0.4264], ["Te", "3a", 0, 0, 0]], "relaxed_in": "r²SCAN", "starting_structure": "a guess, made by putting other elements into a known structure and scaling its cell"}, "ground_state": {"method": "r²SCAN", "program": "dft", "energy_above_hull_meV_per_atom": 112, "magnetic_order": "none"}, "notes_on_the_results": {"notes": ["The plasma frequency is 3.54 eV in the ab plane and 1.98 along c, with a root mean square of 3.11. On their own k-mesh, these sums have 0.49 states per eV and atom at the Fermi level.", "The resistivity times λ is 17.1 × 10⁻¹⁶ Ω m² in the ab plane and 33.9 along c, with a harmonic mean of 20.5."]}, "run_times": {"this_property": ["r²SCAN single point with band energies, 2 runs (7 atoms, 432 k-points): 16 s (bands at 72 k-points) and 24 s (bands at 198 k-points) on 4 vCPUs (AMD EPYC).", "r²SCAN single point with band energies (7 atoms, 432 k-points, bands at 320 k-points): 13 s on 16 vCPUs (AMD EPYC).", "BoltzTraP2, band interpolation and Boltzmann transport, 2 runs (7 atoms, 6 bands): 6 s (72 irreducible k-points) and 6 s (198 irreducible k-points) on 4 vCPUs (AMD EPYC).", "Together these used 6.9 vCPU-minutes."]}}